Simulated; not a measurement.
{"formula": "TlV3S5", "space_group": "C2/m", "property": "Bader charges", "method": {"name": "r²SCAN, with Bader's analysis of the density", "program": "our DFT code", "known_error": "In our tests on over 100 crystals, our DFT code's and VASP's mean charges of an element differed by 0.01 e in the median, and by about 0.3 e at most, in perchlorates, where our DFT code's match a calculation with all the electrons."}, "notes": ["Sites are numbered by element in the order of the structure's list, and are given only where an element's atoms differ by 0.05 e or more.", "A Bader charge is not an oxidation state: in a salt it's usually smaller, and in an alloy it also counts how the atoms share the space.", "Our own script averages the atoms' charges, and gives any maximum of the density on a bond between two like atoms of a non-metal or metalloid to those atoms.", "Electrons between the atoms, as in an electride, count as an atom's unless the density has a maximum there.", "The values leave out spin–orbit coupling.", "The remaining notes are on the crystal's structure and ground state.", "r²SCAN can give a metal moments that are too large, or that the real one lacks, and can choose the wrong order.", "r²SCAN's large moments on V made several metals' volumes over 5% too large in our tests."], "caution": "The crystal's structure or ground state is in some doubt; see the notes after the results.", "structure": {"cell": {"a": 19.419, "b": 3.516, "c": 12.019, "beta": 122.69}, "sites": [["Tl", "4i", 0.2309, 0, 0.327], ["V", "2a", 0, 0, 0], ["V", "2c", 0, 0, 0.5], ["V", "4i", 0.3257, 0, 0.0967], ["V", "4i", 0.4887, 0, 0.7171], ["S", "4i", 0.0804, 0, 0.8928], ["S", "4i", 0.0935, 0, 0.4231], ["S", "4i", 0.2463, 0, 0.8706], ["S", "4i", 0.4171, 0, 0.3473], ["S", "4i", 0.4213, 0, 0.8385]], "relaxed_in": "r²SCAN", "starting_structure": "a guess, made by putting other elements into another crystal's structure, and relaxing or resizing it with learned potentials"}, "values": {"mean_charges_e": {"Tl": 0.67, "V": 1.51, "S": -1.04}, "charges_of_unlike_sites_e": {"S1": -1.11, "S2": -1.01, "S3": -0.99, "S4": -1.04, "S5": -1.04}, "mean_basin_volumes_Å3": {"Tl": 28.4, "V": 9.6, "S": 23.1}}, "ground_state": {"method": "r²SCAN", "program": "our DFT code", "energy_above_hull_meV_per_atom": 10, "magnetic_order": "ferrimagnetic", "kind_of_order_is_decided_in_this_method": false}, "notes_on_the_results": {"notes": ["The remaining notes are on the crystal's structure and ground state.", "The magnetic order is undecided, since the lowest states are too close to rank with confidence.", "The ground state's bands, in r²SCAN, touch or overlap only slightly, and that functional can close a real gap."]}, "run_times": {"this_property": ["Our DFT code, r²SCAN single point with Bader charges (18 atoms, 320 k-points, spin-polarised): 81 s on 16 vCPUs (Intel Xeon)."]}}